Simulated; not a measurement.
{"step": "COH* → CO* + H*", "face": "Pt(111)", "method": "r²SCAN+rVV10 single points in two plane-wave PAW programs, our DFT code and VASP 6.6.1 (at 600 eV, mostly on its GW or hard potentials, with real-space projectors and from a rough start in RPBE), on a saddle and the minima on its two sides, as rev-vdW-DF2 made them from a learned potential's path. They share the slab of 76 atoms, the k-mesh and the smearing. Both values are without spin, so that they can be compared. rev-vdW-DF2 found no moment at the saddle, though r²SCAN may have a lower, magnetic state. The minima needn't be the lowest states of the reactants and products, and a star marks what is adsorbed. This tests the programs, and says nothing of the functional's own error.", "bonded": {"before": "C to 3 Pt", "top": "C to 3 Pt; H to 1 Pt", "after": "C to 3 Pt; H to 1 Pt"}, "top_above_the_minimum_before_it_eV": {"our DFT code": 0.993, "VASP": 0.986, "difference": "0.007 eV, 0.7% of their mean size"}, "top_above_the_minimum_after_it_eV": {"our DFT code": 1.272, "VASP": 1.27, "difference": "0.002 eV, 0.2% of their mean size"}, "run_times": ["r²SCAN+rVV10 single point on a slab in our DFT code, with a search for lower electronic states, 3 runs (79 atoms): 198 to 229 s each on 16 vCPUs (AMD EPYC, Intel Xeon)."]}